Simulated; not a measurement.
{"reaction": "VCl4 + H → VCl3 + HCl", "what": "Abstraction in the gas: H takes Cl from V.", "about": "One reaction of two uncharged molecules in the gas. The first is a precursor for atomic layer or chemical vapour deposition, a fragment of one or the product of its earlier exchanges, and the other a co-reactant, etchant, by-product or radical that it may meet. Such reactions run where doses overlap, and are only analogues of those on a surface. The reaction was listed by rule, so the same pair may react faster in another way, and its molecules may never have been made. Each is taken as a monomer, though some, such as BH3 and many of Al's, dimerise. Formulas show which atoms are joined, and no multiple bonds.", "method": {"program": "PySCF 2.15.1, in Gaussian basis sets with density fitting. Elements beyond Kr have scalar-relativistic core potentials, and lighter ones no relativity.", "search": "The learned potential OrbMol-v2 searched each molecule's shapes, conformers and spins. It sought the path from random guesses with the bonds half made, and by drawing the free molecules together, and followed each saddle down on both sides. Isomers of one complex are taken to interconvert freely.", "structures": "The lowest few forms of each molecule and the lowest path's saddles were relaxed in ωB97X-D3(BJ), in def2-TZVP with def2-SVP on C and H. So were that path's intermediates, and the reactants' complex and the deepest one where the potential binds them by over 34 kJ/mol, in one whole spin. That functional also gave the harmonic vibrations (by finite differences), the dipoles, the Mayer bond orders and the Hirshfeld charges, whose free atoms are spherical, spin-restricted Hartree–Fock ones.", "energies": "Single points on those structures in def2-TZVPD, with no counterpoise correction. ωB97M-V is the main method, and each molecule has the spin that is lowest in it. Open shells are unrestricted, and so is a singlet saddle, pair's complex or molecule with a partly filled d shell, where ωB97X-D3(BJ) finds that lower. Those states were tested for stability only in that functional, from which the others start. The d⁰ molecules of Cr, Ru and Os were tested too, unless a doubt says otherwise, but are taken as open shells only where all four functionals prefer that by 8 kJ/mol or more, since exact exchange favours it. Other singlet molecules are restricted and untested. r²SCAN has no exact exchange, and usually puts barriers too low. Spin–orbit coupling is left out, but for the levels of free O, OH and halogen atoms, which are from separate first-order PBE0 runs in our DFT code.", "CCSD(T)": "On restricted Hartree–Fock orbitals with a frozen core, in def2-TZVPP, plus MP2's change on going to def2-QZVPP. It isn't extrapolated to a complete basis. Transition metals' outer s and p shells, and the d shells of Ga to Br and In to I, are correlated in these valence bases with no counterpoise correction, which overbinds their saddles and complexes (by up to 26 kJ/mol, or 39%, in a few tests in MP2).", "thermal_terms": "Ideal gases at 1 bar, of rigid rotors with unscaled harmonic vibrations, each in one conformer. The entropy of modes under about 100 cm⁻¹ is damped by Grimme's formula. All the methods share these terms.", "rates": "Transition-state theory from the free reactants over each saddle, with Eckart's tunnelling. That is in series with their meeting, as hard spheres 5 Å across, and with the products' parting, by detailed balance with such a meeting (or for a single product, with its falling apart at kT/h). They're forward rates, in the limit of high pressure, with any complex in a steady state. An error of 10 kJ/mol changes one eightfold at 300 °C. The shared entropies' error can be tenfold too, and isn't in the spread."}, "known_errors": ["Against measurements on small molecules, ωB97M-V missed three of our five marks. Its reaction enthalpies are off by 7 kJ/mol on average (8%) in 27 cases with no transition metal, which passed, and by 20 (24%) in 14 with one, which missed. Its 16 rates of abstraction are off threefold on average, which passed. Its 12 other rates are off twentyfold, and their changes between like cases by 106%, which missed. The worst are its only two of transition metals: Ti(NMe2)4 with NH3 is ten million times too slow, for no known reason, and Fe(CO)4 with H2, which changes spin, 20,000 times too fast. Its 20 activation energies are off by 7 kJ/mol (42%), which missed. In that order CCSD(T), which lacks that Ti case, is off by 6%, 16%, elevenfold, eightfold and 21%. Four more cases have no calculated rate. Nearly all the rates are of silanes and germanes, and none is of Mo, W, Ru, Rh or Ir, nor of an exchange between centres, a silylation, an addition to an oxo or a transfer of O.", "In 47 random cases with a rate, most of them small, a separate search from other random starts gave one over ten times higher in 1 (2%), by 300,000 times, and over ten times lower in 2.", "DFT refines only the potential's lowest saddle for a stage, unless that fails. "], "molecules": {"VCl4": {"spin": "doublet", "reacting_bonds": ["V–Cl 2.12 Å, order 1.20"], "charges_e": ["V +0.34"], "dipole_D": 0.0, "symmetry_number": 12}, "H": {"spin": "doublet", "dipole_D": 0.0, "symmetry_number": 1}, "VCl3": {"spin": "triplet", "other_spins_over_it_kJ_mol": {"singlet, as one determinant that mixes spins (⟨S²⟩ is 0.93 in ωB97M-V), so the pure spin's gap can be twice this": {"ωB97M-V": 39.8, "PW6B95-D3(BJ)": 39.0, "PBE0-D3(BJ)": 39.4, "r²SCAN-D4": 36.5}}, "charges_e": ["V +0.45"], "dipole_D": 0.45, "symmetry_number": 6}, "HCl": {"spin": "singlet", "reacting_bonds": ["H–Cl 1.28 Å, order 0.99"], "dipole_D": 1.26, "symmetry_number": 1}}, "reaction_enthalpy_at_298_K_kJ_mol": {"ωB97M-V": -163.1, "PW6B95-D3(BJ)": -144.1, "PBE0-D3(BJ)": -134.7, "r²SCAN-D4": -95.2, "CCSD(T)": -123.2, "range": "67.9 kJ/mol, 51% of their mean size", "signs": "agree"}, "of_which_zero_point_kJ_mol": 12.3, "reaction_entropy_at_298_K_J_mol_K": 52.5, "ωB97M-V_reaction_free_energy_at_1_bar_kJ_mol": {"100 °C": -182.6, "200 °C": -187.4, "300 °C": -191.9, "400 °C": -196.2}, "paths": [{"whole_spin": "triplet", "tries": 240, "path": "The lowest found. A lower one may exist.", "stages": [{"saddle_between": "the reactants' complex and the products' complex, by descents in DFT", "imaginary_mode_cm-1": "1008i", "enthalpy_over_the_free_reactants_at_298_K_kJ_mol": {"ωB97M-V": 14.1, "PW6B95-D3(BJ)": 3.6, "PBE0-D3(BJ)": 0.6, "r²SCAN-D4": -12.5, "CCSD(T)": 13.2, "range": "26.6 kJ/mol, 302% of their mean size", "signs": "differ"}, "of_which_zero_point_kJ_mol": 2.5, "entropy_at_298_K_J_mol_K": -73.1, "parting": ["V–Cl 2.13 Å, order 1.12"], "forming": ["H–Cl 2.11 Å, order 0.12"], "charge_on_the_first_reactants_atoms_e": -0.04, "spin_on_them": 1.27, "structure_Å": "V 0.00 0.00 0.00; Cl 1.55 -1.46 0.08; Cl -0.68 0.15 -2.01; Cl -1.60 -0.50 1.32; Cl 0.59 1.87 0.81; H -1.46 1.23 2.52"}], "lowest_complexes_found": [{"what": "the products' complex", "enthalpy_over_the_free_reactants_at_298_K_kJ_mol": {"ωB97M-V": -227.5, "PW6B95-D3(BJ)": -203.3, "PBE0-D3(BJ)": -196.1, "r²SCAN-D4": -158.1, "range": "69.4 kJ/mol, 35% of their mean size", "signs": "agree"}, "entropy_at_298_K_J_mol_K": -65.7, "parting": ["V–Cl 2.47 Å, order 0.43"], "forming": ["H–Cl 1.29 Å, order 0.93"], "charge_on_the_first_reactants_atoms_e": -0.17, "spin_on_them": 1.99}]}], "rates": {"°C": [100, 200, 300, 400], "log10_rate_constant_cm3_per_molecule_and_s": {"ωB97M-V": [-11.9, -11.4, -11.1, -10.8], "PW6B95-D3(BJ)": [-10.5, -10.3, -10.2, -10.0], "PBE0-D3(BJ)": [-10.2, -10.0, -9.9, -9.8], "r²SCAN-D4": [-8.9, -8.9, -9.0, -9.0], "CCSD(T)": [-11.8, -11.3, -11.0, -10.7], "range": [3.0, 2.5, 2.1, 1.8]}, "ωB97M-V_log10_chance_per_collision": [-3.3, -2.8, -2.5, -2.3], "ωB97M-V_limited_at_300_°C_by": "a saddle", "ωB97M-V_tunnelling_factor_at_the_highest_saddle": [1.8, 1.5, 1.3, 1.2]}, "run_times": ["search over shapes, conformers and spins, with the learned potential OrbMol-v2, 3 runs (2 to 5 atoms): 10 to 15 s each on 4 vCPUs (AMD EPYC).", "ωB97X-D3(BJ) relaxations and vibrations, and single points in four functionals, in PySCF, 2 runs (4 to 5 atoms): 1,055 to 1,473 s each on 16 vCPUs (AMD EPYC).", "ωB97X-D3(BJ) relaxations and vibrations, and single points in four functionals, in PySCF, 2 runs (1 to 2 atoms): 3 to 8 s each on 4 vCPUs (AMD EPYC).", "search for a reaction's path, with the learned potential OrbMol-v2, 2 runs (6 atoms): 66 to 281 s each on 16 vCPUs (AMD EPYC, Intel Xeon).", "ωB97X-D3(BJ) saddle search and vibrations, and single points in four functionals, in PySCF (6 atoms): 1,212 s on 8 vCPUs (AMD EPYC).", "ωB97X-D3(BJ) relaxation of a complex, its vibrations, and single points in four functionals, in PySCF (6 atoms): 628 s on 8 vCPUs (AMD EPYC).", "CCSD(T) in a triple-zeta basis, and MP2 in that and a quadruple-zeta one, in PySCF, 2 runs (5 to 6 atoms): 1,259 to 2,345 s each on 16 vCPUs (AMD EPYC, Intel Xeon).", "CCSD(T) in a triple-zeta basis, and MP2 in that and a quadruple-zeta one, in PySCF, 2 runs (1 to 2 atoms): 2 to 4 s each on 4 vCPUs (AMD EPYC).", "CCSD(T) in a triple-zeta basis, and MP2 in that and a quadruple-zeta one, in PySCF (4 atoms): 536 s on 8 vCPUs (AMD EPYC)."]}